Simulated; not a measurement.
{"formula": "Mg2RhIn3", "space_group": "Pmma", "property": "orbital make-up of the electronic states", "method": {"name": "r²SCAN, with Löwdin's projections of the states", "program": "our DFT code", "known_error": "In our tests on 61 crystals, our DFT code and VASP agreed within 0.05 eV on a centre and 1 point on a share nine times in ten, but another choice of orbitals often changes a share by 10 to 60% of itself, and typically moves a centre by 0.1 eV, or by 0.3 for an early metal's d and 0.7 for a metal's p."}, "notes": ["Our DFT code projects the states on free atoms' orbitals, made orthogonal by Löwdin's method, and our own script averages over energy, so counts and shares are approximate.", "A shell's centre is the mean energy of the middle 80% of its filled states, over all its element's atoms, and its marks are the means around their 10% and 90% points. Its count includes its share of the bonds, so a formally empty shell has one too.", "Energies are from the Fermi level, and states are counted down to −12 eV, or −17 for In 5s and In 5p. A shell may have gaps between its marks, so its centre is a mean and needn't be a level. Weight in a distant band can pull a mark far out, and the centre too.", "Densities of states are of both spins, and are converged to about 5%, except beside narrow peaks and in dips. Those at the Fermi level are averaged over about 0.1 eV, so beside a steep edge they take in its tail.", "The rest of the states lies in shells that aren't named, such as most elements' outer s, or in no orbital, as between the atoms. Most metals' empty p shells aren't projected on, so their neighbours' counts and shares take in part of that weight.", "These states are calculated without spin–orbit coupling, which would split In 5p."], "structure": {"cell": {"a": 9.045, "b": 3.82, "c": 7.307}, "sites": [["Mg", "2a", 0, 0, 0], ["Mg", "2e", 0.25, 0, 0.4301], ["Rh", "2e", 0.25, 0, 0.8033], ["In", "2f", 0.25, 0.5, 0.0846], ["In", "4j", 0.0555, 0.5, 0.686]], "relaxed_in": "r²SCAN", "starting_structure": "a guess, made by putting other elements into another crystal's structure, and relaxing or resizing it with learned potentials"}, "values": {"filled_shells": {"Rh 4d": {"electrons_per_atom": 8.6, "centre_eV": -2.38, "lower_mark_eV": -3.8, "upper_mark_eV": -1.1}, "In 5s": {"electrons_per_atom": 1.3, "centre_eV": -5.7, "lower_mark_eV": -8.2, "upper_mark_eV": -2.0}, "In 5p": {"electrons_per_atom": 2.5, "centre_eV": -2.91, "lower_mark_eV": -6.7, "upper_mark_eV": -0.5}}, "states_at_the_fermi_level_per_eV_per_atom": 0.31, "mean_states_per_eV_per_atom_in_ranges_from_the_fermi_level": {"−1.5 to 0 eV": 0.48, "−0.3 to 0 eV": 0.34, "0 to 0.3 eV": 0.29, "0 to 1.5 eV": 0.3}, "shares_at_the_fermi_level_percent": {"In 5p": 60, "Rh 4d": 18, "In 5s": 9, "the rest": 12}, "states_at_the_fermi_level_per_eV_per_atom_of_its_element": {"Rh 4d": 0.33, "In 5s": 0.058, "In 5p": 0.37}}, "ground_state": {"method": "r²SCAN", "program": "our DFT code", "energy_above_hull_meV_per_atom": 0, "magnetic_order": "none"}, "notes_on_the_results": {"notes": ["Within 1.5 eV of the Fermi level the density of states, per eV and atom and averaged over about 0.1 eV, is highest (0.67) at −1.20 eV. Within 1.5 eV of the Fermi level it is lowest (0.22) at +0.80 eV."]}, "run_times": {"this_property": ["Our DFT code, r²SCAN single point with density of states (12 atoms, 180 k-points, 1,224-point k-mesh for the density of states): 31 s on 16 vCPUs (AMD EPYC)."]}}